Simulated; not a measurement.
{"formula": "Rb2Li2TiSe4", "space_group": "P4_2/mcm", "property": "band gap", "method": {"name": "HSE06, without phonons or spin–orbit coupling, but for the values that name the coupling", "program": "dft", "known_error": "In our tests on 150 semiconductors to which it gave 1 to 4 eV, HSE06 missed the measured gap by 0.3 eV on average, and was up to about 1 eV too narrow in ionic ones."}, "structure": {"cell": {"a": 6.097, "c": 13.425}, "sites": [["Rb", "4i", 0.264, 0.264, 0], ["Li", "4e", 0, 0.5, 0.25], ["Ti", "2b", 0, 0, 0.25], ["Se", "8o", 0.2275, 0.2275, 0.3509]], "relaxed_in": "r²SCAN+rVV10", "starting_structure": "a guess, made by putting other elements into another crystal's structure, and relaxing or resizing it with learned potentials"}, "values": {"band_gap_eV": 2.7, "gap_type": "indirect, but nearly direct", "valence_top_at": "X", "conduction_bottom_at": "Γ", "least_direct_gap_eV": 2.73, "least_direct_gap_at": "X", "band_gap_with_spin_orbit_eV": 2.69}, "ground_state": {"method": "r²SCAN+rVV10", "program": "dft", "energy_above_hull_meV_per_atom": 0, "band_gap_eV": 2.03, "magnetic_order": "none"}, "notes_on_the_results": {"notes": ["The gap with spin–orbit coupling is HSE06's, less the 0.01 eV that the coupling takes from the gap in r²SCAN on this structure."]}, "run_times": {"this_property": ["HSE06 single point with band energies (18 atoms, 18 k-points, bands at 5 k-points): 18 s on 16 vCPUs (Intel Xeon).", "r²SCAN single point, 2 runs (18 atoms): 10 s (18 k-points) and 24 s (72 k-points) on 4 vCPUs (Intel Xeon).", "r²SCAN single point with band energies (18 atoms, 18 k-points, bands at 31 k-points): 8 s on 16 vCPUs (AMD EPYC).", "r²SCAN single point with band energies, 2 runs (18 atoms, 18 k-points): 24 s (bands at 13 k-points) and 26 s (bands at 15 k-points) on 4 vCPUs (Intel Xeon).", "r²SCAN+SOC single point with band energies (18 atoms, 18 k-points, with a search for the band edges over many further k-points): 11 s on 16 vCPUs (AMD EPYC).", "Together these used 15 vCPU-minutes.", "Of these, the runs added for a study of the band edges with spin–orbit coupling (methods run: r²SCAN, r²SCAN+SOC) used 11 vCPU-minutes.", "A calculation may also rest on runs that weren't added for it."]}}